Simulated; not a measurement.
{"subject": "Diffusion of H as an interstitial, at charge +1, along the Σ9 (221)[1-10] symmetric tilt boundary of Si (diamond)", "series": ["Interstitials diffusing along the Σ9 (221)[1-10] symmetric tilt boundary of Si (diamond), in which the moving element or its charge changes", "Diffusion of H as an interstitial, at charge +1, along grain boundaries of Si (diamond), in which the boundary changes"], "method": "Plane-wave PAW r²SCAN, at a cutoff of 510 eV, with no spin–orbit coupling, zero-point energy, tunnelling or entropy. The periodic cell has 204 sites and one defect, 11.5 Å from its images. Its size is fixed, as are the atoms at its second boundary, 15.5 Å away. The perfect crystal's cell has 216 sites, and meshes that are about as dense. A learned potential proposed the defect's forms and the hops between them, some of several atoms at once, within about 4.5 Å of the boundary. An optimiser of ours then relaxed on r²SCAN's forces the forms that might be lowest, and the forms and saddles of the lowest routes, aiming at 0.03 eV/Å, on 4 k-points and with a Gaussian smearing of 0.01 eV. Those runs had no spin. Each relaxed hop was traced from end to end, in steps that move no atom by more than about 0.7 Å, so a short one may have no points but its ends and its top. No frequencies were calculated. Each energy is a single point on 4 k-points, with a search for lower electronic states, extrapolated from a smearing of 0.01 eV. In the hybrids that search is the program's lighter one. The other methods are such single points on r²SCAN's deciding structures, on 4 k-points, scaled to their own volume of Si: HSE06 (480 eV, lengths × 0.999), DD-PBE0 (480 eV, lengths × 1.0024) and PBEsol (480 eV, lengths × 0.9978). Lengths, charges and moments are r²SCAN's. DD-PBE0 is a dielectric-dependent hybrid, whose share of exact exchange, 0.085, is one over r²SCAN's electronic permittivity of the host. The cell's charge is fixed, on a uniform background, with no correction for its images. Levels are means over the k-points, counted from the perfect crystal's valence edge. One with little share near the defect is the host's. The cell's charge bends the bands, and so shifts them by tenths of an eV or more. A route is a chain of hops that carries H on without end, at least partly along the named direction, and its migration barrier is its highest point over that defect's lowest form. Each migration barrier counts from the lowest state in its own cell, so where the boundary binds the mover it can have a higher one than the crystal and still carry more.", "known_errors": "In random cases with a gap, a second search, twice as hard and on another potential, changed the easiest direction's value by 0.14 eV on average (10% of the mean value), and by over 0.1 eV in 2 of 12, and the other direction's by 0.05 eV on average (3% of the mean value), and by over 0.1 eV in 1 of 10. In tests, mostly of metals' grain boundaries, a new search in a cell of about twice the area changed the easiest direction's value by 0.15 eV on average (8% of the mean value), and by over 0.1 eV in 7 of 12, and the other direction's by 0.13 eV on average (6% of the mean value), and by over 0.1 eV in 3 of 11. One ordered boundary or interface at 0 K isn't a real one, which is more disordered and has many routes.", "lab_check": "Too few measurements could be compared to pass or fail our migration barriers in semiconductors. The mean error of r²SCAN was 1.39 eV for 5 activation energies of guests in polycrystalline Si, two of them of one guest (51% of their size, with 4 of ours too low). A dopant's measured one includes the cost of forming the defect that carries it, which a migration barrier doesn't. Counted instead from the dopant on its site, as we did only afterwards, As's two values are 30 and 33% too low.", "clean_boundary": {"method": "r²SCAN", "crystal": "diamond", "sigma": 9, "disorientation_deg": 38.94, "energy_J_m2": 0.226, "excess_volume_A": 0.08, "roomiest_hole_radius_A": 2.63, "roomiest_hole_radius_in_the_bulk_A": 2.36, "repeat_in_coincidence_cells": 1, "found_by": "A search of 747 trials on interatomic potentials, ranked by the learned PET-MAD, varied the grains' slide, the boundary's number of atoms and its repeat, at the crystal's composition. r²SCAN relaxed the lowest candidates, and this is the lowest of those that ended soundly, or the simplest that ties with it."}, "gap_of_the_perfect_crystal_eV": {"r²SCAN": 0.77, "HSE06": 1.14, "DD-PBE0": 0.99, "PBEsol": 0.47}, "in_the_perfect_crystal": [{"defect": "H as an interstitial", "searched": {"PET-MAD": {"starts": 51, "forms": 2, "paths": 15}, "r²SCAN": {"forms": 1, "paths": 1, "further_tops_looked_at": 2}}, "forms": [{"form": "A", "H": {"neighbours_A": {"Si": [1.58, 1.59]}, "next_atom_beyond_those_A": 3.04, "Voronoi_volume_A3": 18.4, "Bader_charge_e": -0.77}, "levels": {"r²SCAN": {"highest_filled": {"eV": -0.17, "share_near_the_defect": 0.02}, "lowest_empty": {"eV": 0.74, "share_near_the_defect": 0.39}}, "HSE06": {"highest_filled": {"eV": -0.17, "share_near_the_defect": 0.02}, "lowest_empty": {"eV": 1.13, "share_near_the_defect": 0.36}}}, "over_the_lowest_form_eV": {"r²SCAN": 0.0}}], "main_hops": [{"hop": 1, "between_forms": ["A", "A"], "atoms_that_move_A": [["H", 1.96]], "H_at_the_top": {"neighbours_A": {"Si": [1.57, 1.99, 1.99]}, "next_atom_beyond_those_A": 3.03, "Voronoi_volume_A3": 14.7, "Bader_charge_e": -0.7}, "levels": {"r²SCAN": {"highest_filled": {"eV": -0.17, "share_near_the_defect": 0.04}, "lowest_empty": {"eV": 0.72, "share_near_the_defect": 0.47}}, "HSE06": {"highest_filled": {"eV": -0.17, "share_near_the_defect": 0.04}, "lowest_empty": {"eV": 1.1, "share_near_the_defect": 0.45}}}, "top_over_its_two_ends_eV": {"r²SCAN": [0.48, 0.48]}, "top_over_the_lowest_form_eV": {"r²SCAN": 0.48}}], "lowest_route_in_any_direction": {"hops_in_a_repeat": 2, "repeat_A": 3.85, "highest_hop": 1, "migration_barrier_eV": {"r²SCAN": 0.48, "HSE06": 0.5, "DD-PBE0": 0.46, "PBEsol": 0.31}}}], "at_the_boundary": [{"defect": "H as an interstitial", "searched": {"PET-MAD": {"starts": 113, "forms": 33, "paths": 214}, "r²SCAN": {"forms": 16, "paths": 7, "further_tops_looked_at": 41}}, "forms": [{"form": "A", "H": {"height_A": 0.83, "neighbours_A": {"Si": [1.63, 1.65]}, "next_atom_beyond_those_A": 2.81, "Voronoi_volume_A3": 19.8}, "levels": {"r²SCAN": {"highest_filled": {"eV": -0.26, "share_near_the_defect": 0.0}, "lowest_empty": {"eV": 0.96, "share_near_the_defect": 0.24}}, "HSE06": {"highest_filled": {"eV": -0.26, "share_near_the_defect": 0.0}, "lowest_empty": {"eV": 1.33, "share_near_the_defect": 0.21}}}, "over_the_lowest_form_eV": {"r²SCAN": 0.0}}, {"form": "B", "H": {"height_A": 0.12, "neighbours_A": {"Si": [1.63, 1.64]}, "next_atom_beyond_those_A": 2.92, "Voronoi_volume_A3": 19.3}, "levels": {"r²SCAN": {"highest_filled": {"eV": -0.26, "share_near_the_defect": 0.01}, "lowest_empty": {"eV": 0.93, "share_near_the_defect": 0.2}}, "HSE06": {"highest_filled": {"eV": -0.26, "share_near_the_defect": 0.0}, "lowest_empty": {"eV": 1.3, "share_near_the_defect": 0.18}}}, "over_the_lowest_form_eV": {"r²SCAN": 0.05}}, {"form": "C", "H": {"height_A": 0.65, "neighbours_A": {"Si": [1.59, 1.6]}, "next_atom_beyond_those_A": 2.87, "Voronoi_volume_A3": 17.5}, "levels": {"r²SCAN": {"highest_filled": {"eV": -0.26, "share_near_the_defect": 0.01}, "lowest_empty": {"eV": 0.73, "share_near_the_defect": 0.48}}}, "over_the_lowest_form_eV": {"r²SCAN": 0.22}}, {"form": "D", "H": {"height_A": 1.63, "neighbours_A": {"Si": [1.59, 1.62]}, "next_atom_beyond_those_A": 2.96, "Voronoi_volume_A3": 20.1}, "levels": {"r²SCAN": {"highest_filled": {"eV": -0.26, "share_near_the_defect": 0.01}, "lowest_empty": {"eV": 0.84, "share_near_the_defect": 0.32}}}, "over_the_lowest_form_eV": {"r²SCAN": 0.34}}, {"form": "E", "H": {"height_A": 0.99, "neighbours_A": {"Si": [1.58, 1.6]}, "next_atom_beyond_those_A": 2.79, "Voronoi_volume_A3": 18.6}, "levels": {"r²SCAN": {"highest_filled": {"eV": -0.25, "share_near_the_defect": 0.0}, "lowest_empty": {"eV": 0.87, "share_near_the_defect": 0.31}}}, "over_the_lowest_form_eV": {"r²SCAN": 0.43}}, {"form": "F", "H": {"height_A": 0.47, "neighbours_A": {"Si": [1.56, 1.61]}, "next_atom_beyond_those_A": 2.85, "Voronoi_volume_A3": 18.7}, "levels": {"r²SCAN": {"highest_filled": {"eV": -0.26, "share_near_the_defect": 0.01}, "lowest_empty": {"eV": 0.93, "share_near_the_defect": 0.21}}}, "over_the_lowest_form_eV": {"r²SCAN": 0.5}}], "main_hops": [{"hop": 1, "between_forms": ["C", "C"], "atoms_that_move_A": [["H", 1.82]], "H_at_the_top": {"height_A": 0.4, "neighbours_A": {"Si": [1.57, 1.99, 1.99]}, "next_atom_beyond_those_A": 2.92, "Voronoi_volume_A3": 14.9}, "levels": {"r²SCAN": {"highest_filled": {"eV": -0.27, "share_near_the_defect": 0.01}, "lowest_empty": {"eV": 0.69, "share_near_the_defect": 0.5}}, "HSE06": {"highest_filled": {"eV": -0.26, "share_near_the_defect": 0.01}, "lowest_empty": {"eV": 1.06, "share_near_the_defect": 0.47}}}, "top_over_its_two_ends_eV": {"r²SCAN": [0.45, 0.45]}, "top_over_the_lowest_form_eV": {"r²SCAN": 0.67}}, {"hop": 2, "between_forms": ["C", "C"], "atoms_that_move_A": [["H", 2.03]], "H_at_the_top": {"height_A": 0.73, "neighbours_A": {"Si": [1.58, 1.99, 1.99]}, "next_atom_beyond_those_A": 3.02, "Voronoi_volume_A3": 15.4}, "levels": {"r²SCAN": {"highest_filled": {"eV": -0.26, "share_near_the_defect": 0.01}, "lowest_empty": {"eV": 0.75, "share_near_the_defect": 0.52}}, "HSE06": {"highest_filled": {"eV": -0.26, "share_near_the_defect": 0.01}, "lowest_empty": {"eV": 1.12, "share_near_the_defect": 0.5}}}, "top_over_its_two_ends_eV": {"r²SCAN": [0.47, 0.47]}, "top_over_the_lowest_form_eV": {"r²SCAN": 0.69}}, {"hop": 3, "between_forms": ["E", "B"], "atoms_that_move_A": [["H", 1.69]], "H_at_the_top": {"height_A": 0.25, "neighbours_A": {"Si": [1.56, 1.98, 2.23]}, "next_atom_beyond_those_A": 2.95, "Voronoi_volume_A3": 17.4}, "levels": {"r²SCAN": {"highest_filled": {"eV": -0.26, "share_near_the_defect": 0.01}, "lowest_empty": {"eV": 0.71, "share_near_the_defect": 0.52}}}, "top_over_its_two_ends_eV": {"r²SCAN": [0.27, 0.65]}, "top_over_the_lowest_form_eV": {"r²SCAN": 0.7}}, {"hop": 4, "between_forms": ["F", "C"], "atoms_that_move_A": [["H", 2.08]], "H_at_the_top": {"height_A": 1.22, "neighbours_A": {"Si": [1.58, 1.87, 2.06]}, "next_atom_beyond_those_A": 2.91, "Voronoi_volume_A3": 14.8}, "levels": {"r²SCAN": {"highest_filled": {"eV": -0.26, "share_near_the_defect": 0.01}, "lowest_empty": {"eV": 0.82, "share_near_the_defect": 0.47}}}, "top_over_its_two_ends_eV": {"r²SCAN": [0.25, 0.53]}, "top_over_the_lowest_form_eV": {"r²SCAN": 0.75}}, {"hop": 5, "between_forms": ["E", "F"], "atoms_that_move_A": [["H", 1.57]], "H_at_the_top": {"height_A": 0.6, "neighbours_A": {"Si": [1.59, 1.94, 1.96]}, "next_atom_beyond_those_A": 3.08, "Voronoi_volume_A3": 16.8}, "levels": {"r²SCAN": {"highest_filled": {"eV": -0.25, "share_near_the_defect": 0.01}, "lowest_empty": {"eV": 0.74, "share_near_the_defect": 0.48}}, "HSE06": {"highest_filled": {"eV": -0.24, "share_near_the_defect": 0.01}, "lowest_empty": {"eV": 1.13, "share_near_the_defect": 0.46}}}, "top_over_its_two_ends_eV": {"r²SCAN": [0.34, 0.28]}, "top_over_the_lowest_form_eV": {"r²SCAN": 0.77}}, {"hop": 6, "between_forms": ["D", "C"], "atoms_that_move_A": [["H", 2.08]], "H_at_the_top": {"height_A": 1.68, "neighbours_A": {"Si": [1.58, 1.9, 2.1]}, "next_atom_beyond_those_A": 2.95, "Voronoi_volume_A3": 15.1}, "levels": {"r²SCAN": {"highest_filled": {"eV": -0.26, "share_near_the_defect": 0.01}, "lowest_empty": {"eV": 0.73, "share_near_the_defect": 0.57}}, "HSE06": {"highest_filled": {"eV": -0.26, "share_near_the_defect": 0.01}, "lowest_empty": {"eV": 1.1, "share_near_the_defect": 0.56}}}, "top_over_its_two_ends_eV": {"r²SCAN": [0.47, 0.6]}, "top_over_the_lowest_form_eV": {"r²SCAN": 0.82}}], "lowest_route_along_[1-10]": {"hops_in_a_repeat": 2, "repeat_A": {"[1-10]": 3.85, "[11-4]": 0.0}, "highest_hop": 2, "migration_barrier_eV": {"r²SCAN": 0.69, "HSE06": 0.72, "DD-PBE0": 0.66, "PBEsol": 0.54}}, "lowest_route_along_[11-4]": {"hops_in_a_repeat": 10, "repeat_A": {"[1-10]": 7.7, "[11-4]": 11.55}, "highest_hop": 6, "migration_barrier_eV": {"r²SCAN": 0.82, "HSE06": 0.85, "DD-PBE0": 0.78, "PBEsol": 0.65}}}], "result": {"in the perfect crystal": {"migration_barrier_eV": {"r²SCAN": 0.48, "HSE06": 0.5, "DD-PBE0": 0.46, "PBEsol": 0.31}}, "along [1-10]": {"migration_barrier_eV": {"r²SCAN": 0.69, "HSE06": 0.72, "DD-PBE0": 0.66, "PBEsol": 0.54}}, "along [11-4]": {"migration_barrier_eV": {"r²SCAN": 0.82, "HSE06": 0.85, "DD-PBE0": 0.78, "PBEsol": 0.65}}, "easiest_direction_less_the_perfect_crystal_eV": {"r²SCAN": 0.21, "HSE06": 0.22, "DD-PBE0": 0.2, "PBEsol": 0.22}, "agreement": "The methods agree on the sign. In r²SCAN, HSE06, DD-PBE0 and PBEsol the migration barrier is higher along the boundary. They span 0.02 eV, or 9% of the largest. A charged cell gives no segregation energy, so this doesn't say whether the boundary carries more or less than the crystal. A barrier can be higher only because the defect is bound.", "log10_rates": {"about": "The common logarithm of (kT/h) exp(−E/kT), per second, with that migration barrier as E. The prefactor is assumed, and entropies and correlation are left out, so it may be off by a few powers of ten. It's for a defect that is already there.", "at_400_C": {"easiest direction": {"r²SCAN": 8.0, "HSE06": 7.8, "DD-PBE0": 8.2, "PBEsol": 9.1, "spread": 1.3}, "perfect crystal": {"r²SCAN": 9.6, "HSE06": 9.4, "DD-PBE0": 9.7, "PBEsol": 10.8, "spread": 1.4}}, "at_1000_C": {"easiest direction": {"r²SCAN": 10.7, "HSE06": 10.6, "DD-PBE0": 10.8, "PBEsol": 11.3, "spread": 0.7}, "perfect crystal": {"r²SCAN": 11.5, "HSE06": 11.4, "DD-PBE0": 11.6, "PBEsol": 12.2, "spread": 0.8}}}}, "structures": {"of": "H as an interstitial, at the boundary, relaxed in r²SCAN", "cell_A": [[11.549, 0.0, 0.0], [0.0, 11.549, 0.0], [0.0, 0.0, 31.0026]], "boundary_at_z_A": 15.5, "symbols": "Si Si Si Si Si Si Si Si Si Si Si Si Si Si Si Si Si Si Si Si Si Si Si Si Si Si Si Si Si Si Si Si Si Si Si Si Si Si Si Si Si Si Si Si Si Si Si Si Si Si Si Si Si Si Si Si Si Si Si Si Si Si Si Si Si Si Si Si Si Si Si Si Si Si Si Si Si Si Si Si Si Si Si Si Si Si Si Si Si Si Si Si Si Si Si Si Si Si Si Si Si Si Si Si Si Si Si Si Si Si Si Si Si Si Si Si Si Si Si Si Si Si Si Si Si Si Si Si Si Si Si Si Si Si Si Si Si Si Si Si Si Si Si Si Si Si Si Si Si Si Si Si Si Si Si Si Si Si Si Si Si Si Si Si Si Si Si Si Si Si Si Si Si Si Si Si Si Si Si Si Si Si Si Si Si Si Si Si Si Si Si Si Si Si Si Si Si Si Si Si Si Si Si Si H", "lowest_form_A": [[2.89, 6.93, 0.26], [0.96, 5.62, 0.68], [0.96, 10.05, 1.24], [2.89, 8.79, 1.65], [2.89, 3.01, 29.35], [0.96, 4.27, 29.76], [0.96, 11.39, 30.32], [2.89, 1.16, 30.74], [6.74, 6.93, 0.26], [4.81, 5.62, 0.68], [4.81, 10.05, 1.24], [6.74, 8.79, 1.65], [6.74, 3.01, 29.35], [4.81, 4.27, 29.76], [4.81, 11.39, 30.32], [6.74, 1.16, 30.74], [10.59, 6.93, 0.26], [8.66, 5.62, 0.68], [8.66, 10.05, 1.24], [10.59, 8.79, 1.65], [10.59, 3.01, 29.35], [8.66, 4.27, 29.76], [8.66, 11.39, 30.32], [10.59, 1.16, 30.74], [2.89, 1.53, 2.09], [0.96, 0.33, 2.69], [0.96, 4.83, 2.9], [2.89, 3.54, 3.33], [2.89, 8.04, 3.89], [0.96, 6.74, 4.31], [0.96, 11.21, 4.9], [2.89, 9.93, 5.3], [2.89, 2.88, 5.63], [0.96, 1.63, 6.17], [0.96, 6.09, 6.58], [2.89, 4.79, 7.01], [2.89, 9.3, 7.54], [0.96, 8.02, 7.94], [0.96, 0.96, 8.44], [2.89, 11.23, 8.9], [2.9, 4.14, 9.29], [0.96, 2.88, 9.8], [0.96, 7.39, 10.19], [2.89, 6.11, 10.56], [2.89, 10.57, 11.18], [0.96, 9.28, 11.6], [0.96, 2.16, 12.07], [2.9, 0.93, 12.58], [2.94, 5.47, 12.79], [0.97, 4.26, 13.09], [0.97, 8.55, 13.84], [2.88, 7.29, 14.26], [2.88, 0.16, 14.82], [0.96, 10.4, 15.25], [0.96, 4.71, 16.07], [2.95, 5.96, 16.2], [2.9, 1.5, 16.75], [0.96, 2.72, 17.25], [0.96, 10.02, 17.6], [2.89, 11.23, 18.21], [2.9, 6.73, 18.44], [0.97, 8.02, 18.84], [0.96, 3.51, 19.47], [2.9, 4.81, 19.84], [2.89, 0.33, 20.43], [0.96, 1.6, 20.84], [0.96, 8.67, 21.15], [2.89, 9.92, 21.71], [2.89, 5.47, 22.11], [0.96, 6.76, 22.54], [0.96, 2.25, 23.08], [2.89, 3.53, 23.46], [2.89, 10.57, 23.99], [0.96, 0.31, 24.43], [0.96, 7.41, 24.82], [2.89, 8.66, 25.38], [2.89, 4.16, 25.71], [0.96, 5.44, 26.09], [0.96, 0.97, 26.7], [2.89, 2.27, 27.11], [2.89, 9.32, 27.68], [0.96, 10.61, 28.1], [0.96, 6.1, 28.31], [2.89, 7.31, 28.91], [6.74, 1.53, 2.09], [4.81, 0.33, 2.7], [4.81, 4.83, 2.9], [6.74, 3.54, 3.33], [6.74, 8.04, 3.89], [4.81, 6.74, 4.3], [4.81, 11.22, 4.91], [6.74, 9.94, 5.3], [6.74, 2.88, 5.63], [4.81, 1.63, 6.19], [4.82, 6.09, 6.58], [6.74, 4.79, 7.01], [6.74, 9.3, 7.54], [4.82, 8.02, 7.94], [4.82, 0.98, 8.47], [6.74, 11.23, 8.91], [6.74, 4.14, 9.29], [4.82, 2.88, 9.85], [4.82, 7.39, 10.18], [6.74, 6.1, 10.58], [6.74, 10.58, 11.18], [4.82, 9.27, 11.6], [4.82, 2.23, 12.15], [6.74, 0.93, 12.59], [6.74, 5.45, 12.8], [4.83, 4.22, 13.41], [4.82, 8.54, 13.85], [6.74, 7.28, 14.26], [6.74, 0.16, 14.82], [4.81, 10.4, 15.24], [4.83, 4.6, 15.77], [6.74, 5.94, 16.19], [6.74, 1.5, 16.75], [4.82, 2.76, 17.17], [4.81, 10.02, 17.6], [6.74, 11.22, 18.21], [6.74, 6.72, 18.42], [4.82, 8.02, 18.85], [4.82, 3.51, 19.41], [6.74, 4.81, 19.83], [6.74, 0.33, 20.43], [4.82, 1.61, 20.82], [4.82, 8.67, 21.15], [6.74, 9.92, 21.71], [6.74, 5.46, 22.1], [4.82, 6.76, 22.54], [4.82, 2.25, 23.06], [6.74, 3.53, 23.46], [6.74, 10.57, 23.99], [4.81, 0.32, 24.42], [4.82, 7.41, 24.82], [6.74, 8.66, 25.38], [6.74, 4.16, 25.7], [4.81, 5.44, 26.09], [4.81, 0.97, 26.7], [6.74, 2.27, 27.11], [6.74, 9.32, 27.68], [4.81, 10.61, 28.1], [4.81, 6.1, 28.31], [6.74, 7.31, 28.91], [10.59, 1.53, 2.09], [8.66, 0.33, 2.7], [8.66, 4.83, 2.9], [10.59, 3.54, 3.33], [10.59, 8.04, 3.89], [8.66, 6.74, 4.3], [8.66, 11.22, 4.91], [10.59, 9.93, 5.3], [10.59, 2.88, 5.63], [8.66, 1.63, 6.19], [8.66, 6.09, 6.58], [10.59, 4.79, 7.01], [10.59, 9.3, 7.54], [8.66, 8.02, 7.94], [8.66, 0.98, 8.47], [10.59, 11.23, 8.9], [10.58, 4.14, 9.29], [8.66, 2.88, 9.85], [8.66, 7.39, 10.18], [10.59, 6.11, 10.56], [10.58, 10.57, 11.18], [8.66, 9.27, 11.6], [8.66, 2.23, 12.15], [10.58, 0.93, 12.58], [10.54, 5.47, 12.79], [8.65, 4.22, 13.41], [8.66, 8.54, 13.85], [10.6, 7.29, 14.26], [10.6, 0.16, 14.82], [8.67, 10.4, 15.24], [8.65, 4.6, 15.77], [10.53, 5.96, 16.2], [10.58, 1.5, 16.75], [8.66, 2.76, 17.17], [8.66, 10.02, 17.6], [10.59, 11.22, 18.21], [10.58, 6.73, 18.44], [8.66, 8.02, 18.85], [8.66, 3.51, 19.41], [10.58, 4.81, 19.84], [10.59, 0.33, 20.43], [8.66, 1.61, 20.82], [8.66, 8.67, 21.15], [10.59, 9.92, 21.71], [10.59, 5.47, 22.11], [8.66, 6.76, 22.54], [8.66, 2.25, 23.06], [10.59, 3.53, 23.46], [10.59, 10.57, 23.99], [8.66, 0.32, 24.42], [8.66, 7.41, 24.82], [10.59, 8.66, 25.38], [10.59, 4.16, 25.71], [8.66, 5.44, 26.09], [8.66, 0.97, 26.7], [10.59, 2.27, 27.11], [10.59, 9.32, 27.68], [8.66, 10.61, 28.1], [8.66, 6.1, 28.31], [10.59, 7.31, 28.91], [0.96, 3.84, 14.67]], "top_of_the_easiest_route_A": [[2.89, 6.93, 0.26], [0.96, 5.62, 0.68], [0.96, 10.05, 1.24], [2.89, 8.79, 1.65], [2.89, 3.01, 29.35], [0.96, 4.27, 29.76], [0.96, 11.39, 30.32], [2.89, 1.16, 30.74], [6.74, 6.93, 0.26], [4.81, 5.62, 0.68], [4.81, 10.05, 1.24], [6.74, 8.79, 1.65], [6.74, 3.01, 29.35], [4.81, 4.27, 29.76], [4.81, 11.39, 30.32], [6.74, 1.16, 30.74], [10.59, 6.93, 0.26], [8.66, 5.62, 0.68], [8.66, 10.05, 1.24], [10.59, 8.79, 1.65], [10.59, 3.01, 29.35], [8.66, 4.27, 29.76], [8.66, 11.39, 30.32], [10.59, 1.16, 30.74], [2.89, 1.53, 2.09], [0.96, 0.33, 2.7], [0.96, 4.83, 2.9], [2.89, 3.54, 3.33], [2.89, 8.04, 3.89], [0.96, 6.74, 4.31], [0.96, 11.22, 4.92], [2.89, 9.94, 5.3], [2.89, 2.89, 5.63], [0.96, 1.63, 6.19], [0.96, 6.09, 6.58], [2.89, 4.79, 7.02], [2.89, 9.3, 7.54], [0.96, 8.02, 7.94], [0.96, 0.98, 8.47], [2.89, 11.24, 8.9], [2.89, 4.14, 9.3], [0.96, 2.88, 9.86], [0.96, 7.38, 10.18], [2.89, 6.1, 10.58], [2.9, 10.58, 11.17], [0.96, 9.29, 11.56], [0.96, 2.24, 12.17], [2.89, 0.94, 12.58], [2.88, 5.44, 12.79], [0.96, 4.24, 13.4], [0.96, 8.5, 13.77], [2.89, 7.27, 14.26], [2.95, 0.18, 14.82], [0.96, 10.24, 15.32], [0.96, 4.62, 15.76], [2.88, 5.93, 16.19], [2.89, 1.51, 16.76], [0.96, 2.77, 17.16], [0.96, 10.05, 17.69], [2.91, 11.24, 18.22], [2.89, 6.71, 18.41], [0.96, 8.0, 18.85], [0.96, 3.5, 19.4], [2.89, 4.81, 19.82], [2.89, 0.34, 20.44], [0.96, 1.62, 20.82], [0.96, 8.66, 21.15], [2.89, 9.91, 21.71], [2.89, 5.46, 22.09], [0.96, 6.76, 22.53], [0.96, 2.25, 23.06], [2.89, 3.53, 23.46], [2.89, 10.57, 23.99], [0.96, 0.31, 24.42], [0.96, 7.41, 24.81], [2.89, 8.66, 25.37], [2.89, 4.16, 25.7], [0.96, 5.44, 26.09], [0.96, 0.97, 26.7], [2.89, 2.27, 27.11], [2.89, 9.32, 27.68], [0.96, 10.61, 28.1], [0.96, 6.1, 28.31], [2.89, 7.31, 28.91], [6.74, 1.53, 2.09], [4.81, 0.33, 2.7], [4.81, 4.83, 2.9], [6.74, 3.54, 3.33], [6.74, 8.04, 3.89], [4.81, 6.74, 4.31], [4.81, 11.22, 4.91], [6.74, 9.94, 5.3], [6.74, 2.89, 5.63], [4.81, 1.63, 6.19], [4.81, 6.09, 6.58], [6.74, 4.79, 7.02], [6.74, 9.3, 7.54], [4.81, 8.02, 7.94], [4.82, 0.98, 8.47], [6.74, 11.23, 8.9], [6.74, 4.14, 9.3], [4.81, 2.88, 9.86], [4.81, 7.38, 10.18], [6.74, 6.1, 10.58], [6.74, 10.58, 11.18], [4.82, 9.28, 11.6], [4.82, 2.24, 12.17], [6.74, 0.94, 12.59], [6.74, 5.44, 12.79], [4.81, 4.24, 13.4], [4.82, 8.52, 13.83], [6.74, 7.26, 14.26], [6.74, 0.16, 14.81], [4.84, 10.35, 15.26], [4.81, 4.62, 15.76], [6.74, 5.93, 16.19], [6.74, 1.5, 16.75], [4.82, 2.77, 17.16], [4.82, 10.01, 17.61], [6.74, 11.22, 18.21], [6.74, 6.71, 18.41], [4.81, 8.0, 18.85], [4.81, 3.5, 19.4], [6.74, 4.81, 19.82], [6.74, 0.33, 20.43], [4.82, 1.62, 20.82], [4.81, 8.66, 21.15], [6.74, 9.92, 21.71], [6.74, 5.46, 22.1], [4.81, 6.76, 22.53], [4.81, 2.25, 23.06], [6.74, 3.53, 23.46], [6.74, 10.57, 23.99], [4.81, 0.31, 24.42], [4.81, 7.41, 24.81], [6.74, 8.66, 25.37], [6.74, 4.16, 25.7], [4.81, 5.44, 26.09], [4.81, 0.97, 26.7], [6.74, 2.27, 27.11], [6.74, 9.32, 27.67], [4.81, 10.61, 28.1], [4.81, 6.1, 28.31], [6.74, 7.31, 28.91], [10.59, 1.53, 2.09], [8.66, 0.33, 2.7], [8.66, 4.83, 2.9], [10.59, 3.54, 3.33], [10.59, 8.04, 3.89], [8.66, 6.74, 4.31], [8.66, 11.22, 4.91], [10.59, 9.94, 5.3], [10.59, 2.89, 5.63], [8.66, 1.63, 6.19], [8.66, 6.09, 6.58], [10.59, 4.79, 7.02], [10.58, 9.3, 7.54], [8.66, 8.02, 7.94], [8.66, 0.98, 8.47], [10.58, 11.24, 8.9], [10.59, 4.14, 9.3], [8.66, 2.88, 9.86], [8.66, 7.38, 10.18], [10.59, 6.1, 10.58], [10.58, 10.58, 11.17], [8.66, 9.28, 11.6], [8.66, 2.24, 12.17], [10.58, 0.94, 12.58], [10.59, 5.44, 12.79], [8.66, 4.24, 13.4], [8.66, 8.52, 13.83], [10.58, 7.27, 14.26], [10.52, 0.18, 14.82], [8.64, 10.35, 15.26], [8.66, 4.62, 15.76], [10.59, 5.93, 16.19], [10.58, 1.51, 16.76], [8.65, 2.77, 17.16], [8.65, 10.01, 17.61], [10.56, 11.24, 18.22], [10.58, 6.71, 18.41], [8.66, 8.0, 18.85], [8.66, 3.5, 19.4], [10.59, 4.81, 19.82], [10.58, 0.34, 20.44], [8.66, 1.62, 20.82], [8.66, 8.66, 21.15], [10.58, 9.92, 21.71], [10.59, 5.46, 22.09], [8.66, 6.76, 22.53], [8.66, 2.25, 23.06], [10.59, 3.53, 23.46], [10.59, 10.57, 23.99], [8.66, 0.31, 24.42], [8.66, 7.41, 24.81], [10.59, 8.66, 25.37], [10.59, 4.16, 25.7], [8.66, 5.44, 26.09], [8.66, 0.97, 26.7], [10.59, 2.27, 27.11], [10.59, 9.32, 27.68], [8.66, 10.61, 28.1], [8.66, 6.1, 28.31], [10.59, 7.31, 28.91], [0.96, 11.72, 14.78]]}, "run_times": ["search for forms and paths on the learned potential PET-MAD (205 atoms): 2,746 s on 16 vCPUs (Intel Xeon).", "r²SCAN relaxations of forms, paths and saddles in the DFT code, 39 runs (205 to 217 atoms): 199 to 3,031 s each on 8 vCPUs (AMD EPYC).", "search for forms and paths on the learned potential PET-MAD, 9 runs (205 to 217 atoms): 3 to 5,183 s each on 8 vCPUs (AMD EPYC, Intel Xeon).", "r²SCAN single point, with a search for lower electronic states, in the DFT code, 10 runs (204 to 205 atoms): 16 to 20 s each on one H200.", "r²SCAN single point, with a search for lower electronic states, in the DFT code, 4 runs (205 to 216 atoms): 17 to 23 s each on one H100.", "HSE06 stresses of the perfect crystal, for its lattice, in the DFT code (2 atoms): 7 s on 16 vCPUs (AMD EPYC).", "HSE06 single point, with a search for lower electronic states, in the DFT code, 2 runs (205 to 217 atoms): 42 s each on one H100.", "HSE06 single point, with a search for lower electronic states, in the DFT code, 8 runs (204 to 217 atoms): 36 to 43 s each on one H200.", "r²SCAN electronic permittivity of the perfect crystal (2 atoms): 3 s on 16 vCPUs (AMD EPYC).", "DD-PBE0 stresses of the perfect crystal, for its lattice, in the DFT code (2 atoms): 12 s on 16 vCPUs (AMD EPYC).", "DD-PBE0 single point, with a search for lower electronic states, in the DFT code, 8 runs (204 to 217 atoms): 41 to 49 s each on one H200.", "DD-PBE0 single point, with a search for lower electronic states, in the DFT code, 2 runs (205 atoms): 47 to 49 s each on one H100.", "PBEsol stresses of the perfect crystal, for its lattice, in the DFT code (2 atoms): 3 s on 16 vCPUs (AMD EPYC).", "PBEsol single point, with a search for lower electronic states, in the DFT code, 10 runs (204 to 217 atoms): 12 to 18 s each on one H200.", "r²SCAN band edges of the perfect crystal (2 atoms): 3 s on 16 vCPUs (AMD EPYC).", "HSE06 band edges of the perfect crystal (2 atoms): 5 s on 16 vCPUs (AMD EPYC).", "DD-PBE0 band edges of the perfect crystal (2 atoms): 6 s on 16 vCPUs (AMD EPYC).", "PBEsol band edges of the perfect crystal (2 atoms): 3 s on 16 vCPUs (AMD EPYC).", "r²SCAN single point, with a search for lower electronic states, in the DFT code, 2 runs (217 atoms): 251 to 413 s each on 16 vCPUs (AMD EPYC)."]}